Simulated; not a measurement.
{"title": "Electromigration barriers: the divacancy in LiAl", "crystal": {"formula": "LiAl", "structure": "B32", "space group": "Fd-3m (227)", "r²SCAN conventional cell's edges in Å, and its angles": [6.344, 6.344, 6.344, 90.0, 90.0, 90.0]}, "method": "Plane-wave PAW DFT in our DFT code, in a periodic cell of 108 sites, at the perfect crystal's lattice at 0 K, with no spin–orbit coupling or zero-point energy. The learned potential PET-MAD proposed the starting structures, and gives none of the values. Structures and vibrations are r²SCAN's, without spin, with 0.25 eV of Gaussian smearing and k-points about 0.23 Å⁻¹ apart. Energies are single points on an interpolated mesh that is three times as fine, extrapolated from 0.15 eV of smearing to none, each with a search for lower electronic and magnetic states at 0.33 Å⁻¹. PBEsol and RPBE take those structures, scaled to their own volumes of the crystal. The smooth cutoff's middle is 360 eV in r²SCAN and 360 eV in the others. Each energy is corrected to zero pressure, by r²SCAN's stress and bulk modulus. The vibrations of form 2, form 3, form 4, the saddle of hop 6, the saddle of hop 7, the saddle of hop 8, the saddle of hop 9, the saddle of hop 11 and the saddle of hop 12 were run separately, in 41 minutes on an H100, and aren't among its listed runs.", "lab_check": "This method missed its lab check. The main method differed from the measured values of 12 energies of vacancies' formation and migration by 12% on average; 5 elements' activation energies of self-diffusion by 3% on average; 5 elements' diffusion coefficients at high temperatures by a factor of 6.9 on average (all too low); 7 tracers' activation energies in compounds by 27% on average (5 too high); and 4 tracers' diffusion coefficients in compounds by a factor of 110 on average (all too low). Those are in Al, Co, Cu, Mo, MoSi2, Ni2Si, Ni3Al, NiAl, TiAl and W, and we found no firm value for Ru, Rh or Ir. Only the compounds' tracers were outside our limits. Compounds were taken as exactly stoichiometric, though a slight excess of one element can move their energies by more than these misses.", "our_tests": "In r²SCAN, in five or six crystals of high symmetry, cells of over twice the size moved 24 single defects' formation energies by 2% on average (0.13 eV at most), and 10 vacancies' barriers by 2% (0.08 eV). One of those cells' 9 searches for an interstitial missed its lowest form, by 0.2 eV. Denser k-points moved such energies by under 1% on average, and prefactors by up to threefold. A second search, on another potential, repeated 20 of 20 defects' barriers, and VASP's single points differed on 13 by under 1% on average (0.04 eV at most). A search can still miss a lower form or route. ", "about": "As this defect travels it carries 1 Al atom the other way and 1 Li atom the other way. A migration barrier is the highest saddle of the lowest route found on which the defect advances without end, over the lowest form that has the same atoms, which needn't lie on that route. How much it carries depends on its number too, so the activation energy adds its formation energy, with atoms taken from or given to the bulk. That is an effective energy at 300 °C, with the chemical potentials that the bulk's single defects set at the exact composition. Rates are from classical harmonic transition-state theory, with the forms in equilibrium with each other, and are poor for barriers under about 0.15 eV. All methods use r²SCAN's vibrations of all the free atoms, in which any mode under 1.0 THz counts as that, but for a saddle's unstable one. Diffusion is that of a walk on the listed hops. A hop with no prefactor of its own takes that of r²SCAN's limiting one, and a form with no vibrations of its own takes the entropy of r²SCAN's lowest. The walk's count of parallel paths can be threefold off. The temperatures stand for a working chip, an accelerated test and the hottest step in making its wiring, at zero pressure. The current's force isn't calculated here. Lengths are in Å, volumes in Å³, charges in e and moments in μB. Bader charges are rough, and are left out where the program found their basins unstable. In r²SCAN the divacancy rests at 0 K as 2 × Li vacancy and Li on Al's site, which is 0.40 eV lower, and its barrier counts from there.", "search": {"about": "The potential tried hops of near atoms of either element into an empty site, and of two in a chain where one alone fell back. The defect had to stay within about 5 Å across, with at most three further misplaced atoms or empty sites. It sought no saddle over 7 eV. r²SCAN screened the likely hops by single points, and refined the lowest routes by climbing-image elastic bands.", "on the potential": {"forms": 282, "elastic bands": 596}, "in r²SCAN": {"single points": 60, "relaxations": 19, "elastic bands": 15}}, "binding energy of form 1 against its parts far apart (2 × Li vacancy and Li on Al's site), in eV, positive if bound": {"r²SCAN": -0.34, "PBEsol": -0.22, "RPBE": -0.21}, "supercell": [[0.0, 9.5155, 9.5155], [9.5155, 0.0, 9.5155], [9.5155, 9.5155, 0.0]], "perfect crystal, in r²SCAN": {"Li": {"mean Bader charge": 0.85, "mean Bader volume": 3.7}, "Al": {"mean Bader charge": -0.85, "mean Bader volume": 28.2}}, "forms, with energies over each method's lowest": [{"form": 1, "energy, eV": {"r²SCAN": 0.0, "PBEsol": 0.0, "RPBE": 0.0}, "in r²SCAN": {"parts": [{"part": "Li vacancy", "neighbours": {"Li": "1 at 2.53, 2 at 2.55, 1 at 2.65", "Al": "3 at 2.65 to 2.67, 1 at 2.69, 5 at 3.21, 1 at 3.26"}, "neighbours in the perfect cell": {"Al": "4 at 2.75, 6 at 3.17", "Li": "4 at 2.75"}, "neighbours' mean Bader charges": {"Li": 0.85, "Al": -0.74}}, {"part": "Li vacancy", "neighbours": {"Li": "1 at 2.52, 2 at 2.53, 1 at 2.56", "Al": "1 at 2.65, 3 at 2.68, 5 at 3.21, 1 at 3.25"}, "neighbours in the perfect cell": {"Li": "4 at 2.75", "Al": "4 at 2.75, 6 at 3.17"}, "neighbours' mean Bader charges": {"Li": 0.85, "Al": -0.79}}, {"part": "Li on Al's site", "neighbours": {"Li": "3 at 2.66, 1 at 2.81, 2 at 3.15, 3 at 3.20, 1 at 3.26", "Al": "3 at 2.74, 1 at 2.79"}, "Bader charge": 0.81, "Bader volume": 3.7}], "the parts' distances from each other, from an antisite's lattice site": [5.26, 5.49, 5.26], "structure": {"elements, in order": "Li53Al53", "positions": [[1.612, 1.6039, 4.7643], [3.2105, 3.2479, 3.2278], [7.9212, 7.922, 4.7413], [6.2218, 6.2234, 3.2814], [9.5724, 9.5771, 3.1094], [7.9119, 4.736, 7.9135], [6.2111, 3.2879, 6.2177], [11.1019, 7.9432, 7.9341], [9.5341, 6.3501, 6.3555], [14.2804, 11.1292, 7.9013], [12.6925, 9.5094, 6.3461], [11.0068, 4.8588, 11.2324], [11.1248, 1.606, 11.1202], [14.2753, 7.9073, 11.1219], [12.6659, 6.3346, 9.524], [17.4346, 11.0961, 11.0965], [15.8599, 9.5127, 9.5035], [4.7428, 7.9231, 7.925], [3.2581, 6.2282, 6.207], [7.9356, 11.0959, 7.9353], [6.3499, 9.5275, 6.3506], [11.131, 14.2653, 7.9092], [9.495, 12.7153, 6.3104], [8.0696, 7.7978, 11.2301], [6.3761, 6.3529, 9.5585], [11.1025, 11.1003, 11.0883], [9.5096, 9.4928, 9.5444], [14.2657, 14.2652, 11.0906], [12.6864, 12.6723, 9.5145], [10.9988, 7.7843, 14.1489], [9.5672, 3.1347, 9.5857], [14.2723, 11.0935, 14.2724], [12.6553, 9.4966, 12.683], [17.5697, 14.4016, 14.1468], [15.8949, 12.718, 12.7014], [4.7592, 11.1196, 11.1215], [3.113, 9.5712, 9.5675], [7.9031, 14.2726, 11.124], [6.3381, 12.6873, 9.502], [11.1006, 17.4429, 11.0962], [9.5069, 15.8665, 9.5009], [7.8962, 11.1319, 14.28], [6.3646, 9.4761, 12.6832], [11.0978, 14.2699, 14.274], [9.5225, 12.6744, 12.68], [14.2646, 17.4566, 14.2785], [12.6977, 15.8693, 12.6935], [11.1013, 11.0996, 17.4397], [9.5089, 9.4875, 15.845], [14.2743, 14.2732, 17.4479], [12.6968, 12.6911, 15.871], [17.4382, 17.4526, 17.4501], [15.8833, 15.8567, 15.8359], [-0.0065, -0.0005, -0.0049], [4.7541, 4.7486, 1.5439], [3.1644, 3.1919, -0.0026], [7.9196, 7.9213, 1.5962], [6.3433, 6.342, 0.0002], [4.7474, 1.5436, 4.7439], [3.1729, -0.0127, 3.1744], [7.9654, 4.7599, 4.7587], [6.297, 3.2157, 3.2117], [11.1077, 7.9408, 4.7459], [9.5242, 6.3432, 3.1701], [7.9162, 1.6002, 7.9163], [6.3568, -0.0157, 6.3261], [11.1081, 4.7438, 7.9295], [9.5237, 3.172, 6.3415], [14.2751, 7.9245, 7.9257], [12.676, 6.3428, 6.3438], [1.5025, 4.7867, 4.7065], [-0.0162, 3.1355, 3.1801], [4.7637, 7.9627, 4.7555], [3.2455, 6.2939, 3.2137], [7.9392, 11.0939, 4.7454], [6.3424, 9.5204, 3.1721], [4.7585, 4.7624, 7.966], [3.2001, 3.2287, 6.2828], [7.9192, 7.9137, 7.9105], [6.3073, 6.3117, 6.3073], [11.1112, 11.1166, 7.9122], [9.514, 9.513, 6.3421], [7.9805, 4.7836, 11.1531], [6.3572, 3.1876, 9.5391], [11.0804, 7.8734, 11.1512], [9.5185, 6.3367, 9.4792], [14.2768, 11.103, 11.1055], [12.6764, 9.506, 9.5293], [1.5958, 7.9212, 7.9277], [-0.0013, 6.3405, 6.3811], [4.7482, 11.1038, 7.9389], [3.1527, 9.5018, 6.3239], [7.926, 14.2738, 7.9357], [6.3628, 12.6947, 6.3246], [4.7364, 7.9391, 11.1065], [3.1697, 6.3449, 9.5232], [7.9127, 11.1254, 11.1182], [6.3658, 9.4935, 9.5379], [11.1027, 14.2748, 11.1003], [9.5154, 12.6872, 9.519], [7.9679, 7.8876, 14.2362], [6.3042, 6.3436, 12.6796], [11.1023, 11.1097, 14.2765], [9.5187, 9.5545, 12.6871], [14.2645, 14.2736, 14.2741], [12.6831, 12.6836, 12.6856]]}}}, {"form": 2, "energy, eV": {"r²SCAN": 0.05, "PBEsol": 0.05, "RPBE": 0.04}, "in r²SCAN": {"parts": ["Li vacancy", "Li vacancy", "Li on Al's site"], "the parts' distances from each other, from an antisite's lattice site": [4.49, 5.26, 5.26], "its vibrations' entropy over form 1's, with thermal expansion, in k": 0.0, "its share of these defects at 300 °C": 0.06}}, {"form": 3, "energy, eV": {"r²SCAN": 0.06, "PBEsol": 0.06, "RPBE": 0.06}, "in r²SCAN": {"parts": ["Li vacancy", "Li vacancy", "Li on Al's site"], "the parts' distances from each other, from an antisite's lattice site": [4.49, 5.26, 5.26], "its vibrations' entropy over form 1's, with thermal expansion, in k": 0.0, "its share of these defects at 300 °C": 0.1}}, {"form": 4, "energy, eV": {"r²SCAN": 0.08, "PBEsol": 0.07, "RPBE": 0.07}, "in r²SCAN": {"parts": ["Li vacancy", "Li vacancy", "Li on Al's site"], "the parts' distances from each other, from an antisite's lattice site": [5.26, 3.17, 5.26], "its vibrations' entropy over form 1's, with thermal expansion, in k": 0.3, "its share of these defects at 300 °C": 0.19}}, {"form": 5, "energy, eV": {"r²SCAN": 0.15, "PBEsol": 0.15, "RPBE": 0.14}, "in r²SCAN": {"parts": ["Li vacancy", "Li vacancy", "Li on Al's site"], "the parts' distances from each other, from an antisite's lattice site": [4.49, 5.49, 3.17]}}, {"form": 6, "energy, eV": {"r²SCAN": 0.2, "PBEsol": 0.21, "RPBE": 0.19}, "in r²SCAN": {"parts": ["Li vacancy", "Li vacancy", "Li on Al's site"], "the parts' distances from each other, from an antisite's lattice site": [4.49, 3.17, 5.49]}}, {"form": 7, "energy, eV": {"r²SCAN": 0.23, "PBEsol": 0.22, "RPBE": 0.21}, "in r²SCAN": {"parts": ["Li vacancy", "Li vacancy", "Li on Al's site"], "the parts' distances from each other, from an antisite's lattice site": [4.49, 3.17, 3.17]}}, {"form": 8, "energy, eV": {"r²SCAN": 0.25, "PBEsol": 0.22, "RPBE": 0.21}, "in r²SCAN": {"parts": ["Li vacancy", "Li vacancy", "Li on Al's site"], "the parts' distances from each other, from an antisite's lattice site": [2.75, 5.26, 3.17]}}, {"form": 9, "energy, eV": {"r²SCAN": 0.29, "PBEsol": 0.31, "RPBE": 0.28}, "in r²SCAN": {"parts": ["Li vacancy", "Li vacancy", "Li on Al's site"], "the parts' distances from each other, from an antisite's lattice site": [4.49, 2.75, 2.75]}}, {"form": 10, "energy, eV": {"r²SCAN": 0.39, "PBEsol": 0.38, "RPBE": 0.35}, "in r²SCAN": {"parts": ["Li vacancy", "Li vacancy", "Li on Al's site"], "the parts' distances from each other, from an antisite's lattice site": [2.75, 2.75, 3.17]}}, {"form": 11, "energy, eV": {"r²SCAN": 0.4, "PBEsol": 0.39, "RPBE": 0.37}, "in r²SCAN": {"parts": ["Li vacancy", "Al vacancy"], "the parts' distances from each other": [3.17], "other atoms far off any site, with that distance": [["Li", 0.76], ["Li", 0.76], ["Li", 0.68], ["Li", 0.68]]}}, {"form": 12, "energy, eV": {"r²SCAN": 1.12, "PBEsol": 0.86, "RPBE": 0.89}, "in r²SCAN": {"parts": ["Li vacancy", "Li vacancy", "Li on Al's site", "Li on Al's site", "Al on Li's site"], "the parts' distances from each other, from an antisite's lattice site": [5.26, 3.17, 2.75, 2.75, 5.26, 5.49, 4.49, 5.26, 2.75, 3.17]}}, {"form": 13, "energy, eV": {"r²SCAN": 1.16, "PBEsol": 0.91, "RPBE": 0.92}, "in r²SCAN": {"parts": ["Li vacancy", "Li vacancy", "Li on Al's site", "Li on Al's site", "Al on Li's site"], "the parts' distances from each other, from an antisite's lattice site": [4.49, 3.17, 2.75, 2.75, 5.49, 5.26, 5.26, 5.26, 2.75, 3.17], "other atoms far off any site, with that distance": [["Al", 0.61]]}}, {"form": 14, "energy, eV": {"r²SCAN": 1.18, "PBEsol": 0.9, "RPBE": 0.93}, "in r²SCAN": {"parts": ["Li vacancy", "Li vacancy", "Li on Al's site", "Li on Al's site", "Al on Li's site"], "the parts' distances from each other, from an antisite's lattice site": [5.26, 5.49, 2.75, 4.49, 5.26, 3.17, 2.75, 5.26, 3.17, 2.75]}}, {"form": 15, "energy, eV": {"r²SCAN": 1.19, "PBEsol": 0.91, "RPBE": 0.94}, "in r²SCAN": {"parts": ["Li vacancy", "Li vacancy", "Li on Al's site", "Li on Al's site", "Al on Li's site"], "the parts' distances from each other, from an antisite's lattice site": [5.26, 3.17, 3.17, 2.75, 2.75, 5.26, 4.49, 4.49, 2.75, 2.75]}}, {"form": 16, "energy, eV": {"r²SCAN": 1.2, "PBEsol": 0.92, "RPBE": 0.96}, "in r²SCAN": {"parts": ["Li vacancy", "Li vacancy", "Li on Al's site", "Li on Al's site", "Al on Li's site"], "the parts' distances from each other, from an antisite's lattice site": [4.49, 5.26, 3.17, 2.75, 2.75, 3.17, 2.75, 5.26, 3.17, 2.75]}}, {"form": 17, "energy, eV": {"r²SCAN": 1.2, "PBEsol": 0.93, "RPBE": 0.95}, "in r²SCAN": {"parts": ["Li vacancy", "Li vacancy", "Li on Al's site", "Li on Al's site", "Al on Li's site"], "the parts' distances from each other, from an antisite's lattice site": [5.26, 2.75, 5.49, 4.49, 5.49, 5.26, 5.26, 5.26, 2.75, 3.17]}}, {"form": 18, "energy, eV": {"r²SCAN": 1.24, "PBEsol": 0.93, "RPBE": 0.99}, "in r²SCAN": {"parts": ["Li vacancy", "Li vacancy", "Li on Al's site", "Li on Al's site", "Al on Li's site"], "the parts' distances from each other, from an antisite's lattice site": [4.49, 3.17, 3.17, 2.75, 3.17, 3.17, 2.75, 4.49, 2.75, 2.75]}}], "hops, with energies likewise": [{"hop": 1, "from form": 4, "to form": 6, "moves": ["Li goes 2.26 Å along about ⟨11-1⟩, from Li's site to Li's site"], "saddle, eV": {"r²SCAN": 0.28, "PBEsol": 0.29, "RPBE": 0.26}}, {"hop": 2, "from form": 10, "to form": 7, "moves": ["Li goes 2.4 Å along about ⟨-111⟩, from Li's site to Li's site"], "saddle, eV": {"r²SCAN": 0.5, "PBEsol": 0.5, "RPBE": 0.46}}, {"hop": 3, "from form": 10, "to form": 9, "moves": ["Li goes 2.37 Å along about ⟨111⟩, from Li's site to Li's site"], "saddle, eV": {"r²SCAN": 0.52, "PBEsol": 0.54, "RPBE": 0.48}}, {"hop": 4, "from form": 12, "to form": 13, "moves": ["Al goes 1.66 Å"], "saddle, eV": {"r²SCAN": 1.18, "PBEsol": 0.97, "RPBE": 0.97}}, {"hop": 5, "from form": 12, "to form": 12, "moves": ["Li goes 2.25 Å along about ⟨1-11⟩, from Li's site to Li's site", "Al goes 1.76 Å, from Li's site to Li's site"], "saddle, eV": {"r²SCAN": 1.28, "PBEsol": 1.03, "RPBE": 1.03}}, {"hop": 6, "from form": 17, "to form": 13, "moves": ["Li goes 2.21 Å along about ⟨111⟩, from Li's site to Li's site"], "saddle, eV": {"r²SCAN": 1.29, "PBEsol": 1.04, "RPBE": 1.04}, "r²SCAN Vineyard prefactor from form 1, THz": 13.0}, {"hop": 7, "from form": 14, "to form": 8, "moves": ["Li goes 2.49 Å along about ⟨1-11⟩, from Al's site to Li's site", "Al goes 2.43 Å along about ⟨111⟩, from Li's site to Al's site"], "saddle, eV": {"r²SCAN": 1.32, "PBEsol": 1.03, "RPBE": 1.05}, "r²SCAN Vineyard prefactor from form 1, THz": 45.0}, {"hop": 8, "from form": 16, "to form": 14, "moves": ["Li goes 2.31 Å along about ⟨1-11⟩, from Li's site to Li's site"], "saddle, eV": {"r²SCAN": 1.31, "PBEsol": 1.05, "RPBE": 1.06}, "r²SCAN Vineyard prefactor from form 1, THz": 17.0}, {"hop": 9, "from form": 4, "to form": 17, "moves": ["Li goes 2.52 Å along about ⟨11-1⟩, from Li's site to Al's site", "Al goes 2.43 Å along about ⟨111⟩, from Al's site to Li's site"], "saddle, eV": {"r²SCAN": 1.36, "PBEsol": 1.08, "RPBE": 1.1}, "r²SCAN Vineyard prefactor from form 1, THz": 37.0}, {"hop": 10, "from form": 12, "to form": 16, "moves": ["Li goes 2.37 Å along about ⟨11-1⟩, from Li's site to Li's site"], "saddle, eV": {"r²SCAN": 1.33, "PBEsol": 1.06, "RPBE": 1.08}, "r²SCAN Vineyard prefactor from form 1, THz": 19.0}, {"hop": 11, "from form": 15, "to form": 10, "moves": ["Li goes 2.53 Å along about ⟨1-11⟩, from Al's site to Li's site", "Al goes 2.44 Å, from Li's site to Al's site"], "saddle, eV": {"r²SCAN": 1.36, "PBEsol": 1.07, "RPBE": 1.1}, "r²SCAN Vineyard prefactor from form 1, THz": 62.0}, {"hop": 12, "from form": 15, "to form": 18, "moves": ["Li goes 2.36 Å along about ⟨-111⟩, from Li's site to Li's site"], "saddle, eV": {"r²SCAN": 1.37, "PBEsol": 1.08, "RPBE": 1.11}, "r²SCAN Vineyard prefactor from form 1, THz": 27.0}], "directions": {"in any direction": {"the hops in one period of r²SCAN's route, each in some orientation and sense": [10, 8, 7, 7, 8, 10, 5, 10, 8, 7, 7, 8, 10, 5], "limiting hop": {"r²SCAN": 10, "PBEsol": 10, "RPBE": 10}, "migration barrier, eV": {"r²SCAN": 1.33, "PBEsol": 1.06, "RPBE": 1.08, "spread": "0.27 eV, or 23% of their mean size"}, "form 1 isn't on this route, whose barrier from its own lowest form is, in eV": {"r²SCAN": 1.08, "PBEsol": 0.84, "RPBE": 0.86}, "each method's limiting saddle over the plain divacancy, eV": {"r²SCAN": 0.93, "PBEsol": 0.68, "RPBE": 0.71}, "r²SCAN migration volume": 3.4, "rates": {"r²SCAN unstable mode, i THz": 3.7, "r²SCAN Vineyard prefactor from form 1, in the fixed cell, THz": 19.0, "prefactor with thermal expansion, as used, THz": 48.0, "log10 of the passages over one such saddle each way, per second, over the number of defects in the lowest form": {"100 °C": {"r²SCAN": -4.3, "PBEsol": -0.7, "RPBE": -0.9, "spread": 3.6}, "300 °C": {"r²SCAN": 2.0, "PBEsol": 4.3, "RPBE": 4.2, "spread": 2.3}, "400 °C": {"r²SCAN": 3.7, "PBEsol": 5.7, "RPBE": 5.6, "spread": 2.0}}}, "log10 of the defect's own diffusion coefficient at 300 °C, in cm²/s": {"r²SCAN": -14.3, "PBEsol": -11.8, "RPBE": -12.0}, "limiting saddle, in r²SCAN": {"moving atoms": [{"element": "Li", "off the straight line": 0.04, "neighbours": {"Al": "2 at 2.63, 2 at 2.66, 2 at 2.69", "Li": "2 at 3.16, 1 at 3.19, 1 at 3.30"}, "Bader charge": 0.84, "Bader volume": 3.7}], "structure": {"elements, in order": "Li53Al53", "positions": [[4.5788, 4.6773, 4.5851], [3.2236, 6.3942, 3.1785], [7.9355, 7.9515, 4.743], [6.3264, 6.3201, 3.1506], [9.6054, 9.6134, 3.0921], [7.9633, 4.748, 7.9629], [6.3094, 3.175, 6.3114], [11.0781, 7.9104, 7.9519], [9.5281, 6.3462, 6.3308], [14.2634, 11.0844, 7.9401], [12.6893, 9.5183, 6.3323], [9.6844, 3.1866, 9.6585], [11.2196, 1.7378, 11.2076], [14.2209, 7.8927, 11.1349], [12.657, 6.2898, 9.5308], [17.4051, 11.1118, 11.103], [15.8393, 9.5016, 9.5152], [4.7436, 7.9573, 7.9395], [3.1501, 6.339, 6.3343], [7.9311, 11.1081, 7.9104], [6.3447, 9.4751, 6.3593], [11.0862, 14.2465, 7.9492], [9.4018, 12.8191, 6.1877], [8.06, 7.7944, 11.1902], [6.3398, 6.3535, 9.5427], [11.1061, 11.1256, 11.088], [9.5221, 9.4884, 9.5477], [14.2636, 14.255, 11.111], [12.6962, 12.6716, 9.5042], [11.007, 7.7508, 14.1171], [8.6561, 5.5039, 13.5746], [14.3079, 11.0895, 14.2727], [12.6495, 9.4868, 12.6853], [20.7065, 11.2074, 14.2113], [15.9921, 12.8171, 12.8009], [4.6647, 11.2176, 11.1937], [3.1208, 9.6188, 9.5882], [7.9486, 14.2716, 11.0824], [6.2938, 12.6901, 9.5343], [11.1127, 17.4455, 11.097], [9.5145, 15.8855, 9.505], [7.9306, 11.0807, 14.2605], [6.3156, 9.5159, 12.6675], [11.1083, 14.2754, 14.2653], [9.51, 12.6788, 12.6895], [14.2872, 17.4369, 14.3018], [12.7011, 15.8863, 12.6963], [11.1159, 11.1143, 17.423], [9.5327, 9.4962, 15.8644], [14.3037, 14.2938, 17.4067], [12.7069, 12.6795, 15.8518], [17.4192, 17.4624, 17.4605], [15.9948, 15.7713, 15.7414], [0.0181, 0.0415, 0.0224], [4.6882, 4.7029, 1.618], [3.1768, 3.2317, -0.0642], [7.943, 7.9474, 1.5791], [6.3139, 6.3263, 0.0414], [4.7022, 1.6234, 4.7043], [3.1851, -0.0458, 3.1865], [7.9329, 4.758, 4.7493], [6.3675, 3.1847, 3.1636], [11.1069, 7.9384, 4.7379], [9.5185, 6.3473, 3.1677], [7.9444, 1.6032, 7.9493], [6.3341, 0.0273, 6.3309], [11.1173, 4.7434, 7.8701], [9.5114, 3.1706, 6.3199], [14.2832, 7.9051, 7.9125], [12.6668, 6.3482, 6.3274], [1.639, 4.7124, 4.6925], [-0.0689, 3.1554, 3.1937], [4.7655, 7.9266, 4.7641], [1.7766, 4.7068, 1.9045], [7.9193, 11.0336, 4.757], [6.3286, 9.4879, 3.174], [4.7563, 4.7581, 7.9373], [3.1701, 3.1823, 6.3698], [7.9505, 7.8937, 7.9439], [6.3274, 6.3298, 6.3267], [11.0831, 11.1146, 7.9188], [9.5268, 9.507, 6.3385], [7.9478, 4.7635, 11.0881], [6.3341, 3.1808, 9.5218], [11.0724, 7.8606, 11.1345], [9.6131, 6.2417, 9.5568], [14.281, 11.1097, 11.1236], [12.6593, 9.4908, 9.5388], [1.5876, 7.9537, 7.9573], [0.0127, 6.338, 6.3967], [4.7695, 11.0976, 7.9059], [3.1617, 9.4892, 6.3086], [7.9249, 14.2781, 7.9788], [6.3894, 12.7197, 6.2972], [4.7373, 7.9359, 11.1048], [3.1737, 6.3428, 9.5174], [7.9341, 11.1076, 11.106], [6.3571, 9.5063, 9.5409], [11.1041, 14.2716, 11.1026], [9.5087, 12.6774, 9.5221], [7.9441, 7.9842, 14.2574], [6.2983, 6.3438, 12.6777], [11.0975, 11.1033, 14.2662], [9.5423, 9.5392, 12.6613], [14.2416, 14.2874, 14.2696], [12.685, 12.6827, 12.6971]]}}}}, "for reference, copper's vacancy, calculated alike": {"migration barrier, eV": {"r²SCAN": 0.81, "PBEsol": 0.82, "RPBE": 0.69}, "activation energy, with its formation, eV": {"r²SCAN": 1.96, "PBEsol": 2.07, "RPBE": 1.68}}, "notes_on_the_results": {"doubts": ["In r²SCAN, PBEsol and RPBE one defect would take over 5% of the sites (stoichiometric) at some temperature up to 400 °C, so the dilute model gives no values there."]}, "run_times": ["r²SCAN relaxation of the crystal, and its stresses in each functional, in our DFT code (4 atoms): 29 s on 16 vCPUs (AMD EPYC).", "r²SCAN relaxation in our DFT code (108 atoms): 8 s on 16 vCPUs (AMD EPYC).", "r²SCAN single point, with a search for lower electronic states, in our DFT code, 31 runs (106 to 108 atoms): 10 to 15 s each on one H200.", "PBEsol single point, with a search for lower electronic states, in our DFT code, 31 runs (106 to 108 atoms): 9 to 16 s each on one H200.", "RPBE single point, with a search for lower electronic states, in our DFT code, 31 runs (106 to 108 atoms): 9 to 13 s each on one H200.", "r²SCAN vibrations in our DFT code, 4 runs (106 to 108 atoms): 8 to 205 s each on one H200.", "search for forms and paths on a learned potential (106 atoms): 3,211 s on 16 vCPUs (AMD EPYC).", "r²SCAN single points on proposed structures in our DFT code, 10 runs (106 atoms): 9 to 10 s each on one H200.", "r²SCAN relaxation in our DFT code, 19 runs (106 atoms): 6 to 10 s each on one H200.", "r²SCAN climbing-image elastic band in our DFT code, 15 runs (106 atoms): 11 to 20 s each on one H200."]}